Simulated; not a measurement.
{"series": "added HX (1.1 per nm², or 2 for each (1×1) cell of the unreconstructed face), on hydroxylated bixbyite In₂O₃(111), with 3.4 bridging OH per nm²", "what_changes": "the halogen X", "about": "These values are gathered from the members' own records, and the series may have further members that aren't given here. A pair of members is compared in the methods that have both. The methods disagree on it if two put it in opposite orders, each by more than any stated margin, and it's otherwise too close to tell if one is within that margin. Signs are counted likewise. A percentage is null where the mean size is within the margin. Agreement between methods doesn't show that they're right.", "quantities": [{"quantity": "the mean energy of HX(g) → HX(surface, split or whole), in eV", "methods_and_checks": ["r²SCAN+rVV10, on the lowest structures that a search on learned potentials and DFT's relaxations found. A mean or a change counts from the starting surface. RPBE, rev-vdW-DF2 and HSE06 are single points on the r²SCAN+rVV10 structures and lattice, and of those only rev-vdW-DF2 has dispersion. The cell keeps the untreated lattice, so a modified layer can be strained. Energies have no zero-point, thermal or spin–orbit terms, and none is a barrier. These values haven't been checked against measurements."], "members": [{"member": "F", "note": "Back bonds broken in the cell: 1 (1 of them to the starting surface's bridging OH, NHₓ or F). Added atoms that lie beneath a neighbour, other than H on N, O or a halogen: 0. Still whole: 0 of the 2 HF. A structure with no broken back bond, and no added atom beneath a neighbour, is within 0.01 eV for each added atom, which is too near to rank. Formed, and still on the surface: 1 H₂O (1 bonded to an atom of the surface).", "r²SCAN+rVV10": -1.63, "RPBE": -0.99, "rev-vdW-DF2": -1.36, "HSE06": -1.42}, {"member": "Cl", "note": "Back bonds broken in the cell: 2 (2 of them to the starting surface's bridging OH, NHₓ or F). Added atoms that lie beneath a neighbour, other than H on N, O or a halogen: 0. Still whole: 0 of the 2 HCl. New bonds among the surface's own atoms: 1 In–O. Formed, and still on the surface: 1 H₂O (1 bonded to an atom of the surface).", "r²SCAN+rVV10": -2.16, "RPBE": -1.33, "rev-vdW-DF2": -1.87, "HSE06": -1.88}], "agreement": {"margin": 0.03, "all methods": {"on_each_member's_sign": {"agree": 2, "disagree": 0}, "on_each_pair's_order": {"agree": 1, "disagree": 0}}, "RPBE against r²SCAN+rVV10": {"on_each_member's_sign": {"agree": 2, "disagree": 0}, "on_each_pair's_order": {"agree": 1, "disagree": 0}, "mean_difference": 0.735, "mean_absolute_difference_as_percent_of_the_mean_size": 38.8, "mean_absolute_difference_in_changes_between_members_as_percent_of_their_mean_size": 35.8}, "rev-vdW-DF2 against r²SCAN+rVV10": {"on_each_member's_sign": {"agree": 2, "disagree": 0}, "on_each_pair's_order": {"agree": 1, "disagree": 0}, "mean_difference": 0.28, "mean_absolute_difference_as_percent_of_the_mean_size": 14.8, "mean_absolute_difference_in_changes_between_members_as_percent_of_their_mean_size": 3.8}, "HSE06 against r²SCAN+rVV10": {"on_each_member's_sign": {"agree": 2, "disagree": 0}, "on_each_pair's_order": {"agree": 1, "disagree": 0}, "mean_difference": 0.245, "mean_absolute_difference_as_percent_of_the_mean_size": 12.9, "mean_absolute_difference_in_changes_between_members_as_percent_of_their_mean_size": 13.2}}}, {"quantity": "the rise of the vacuum level over the slab's inside, in eV", "methods_and_checks": ["r²SCAN+rVV10, on the lowest structures that a search on learned potentials and DFT's relaxations found. A mean or a change counts from the starting surface. RPBE, rev-vdW-DF2 and HSE06 are single points on the r²SCAN+rVV10 structures and lattice, and of those only rev-vdW-DF2 has dispersion. The cell keeps the untreated lattice, so a modified layer can be strained. Energies have no zero-point, thermal or spin–orbit terms, and none is a barrier. These values haven't been checked against measurements. A rebuilt layer's shift of levels depends on the structure that its search ended in, which all the methods share. In 76 such layers a second search moved it by a mean 22% (0.24 eV) in r²SCAN+rVV10, and by up to 2 eV, with a change of sign. It moved 78 plain overlayers' shifts by a mean 4%, and seven of those by 0.05 to 0.5 eV."], "members": [{"member": "F", "r²SCAN+rVV10": 0.63, "RPBE": 0.6, "rev-vdW-DF2": 0.6, "HSE06": 0.65}, {"member": "Cl", "r²SCAN+rVV10": 0.7, "RPBE": 0.68, "rev-vdW-DF2": 0.66, "HSE06": 0.73}], "agreement": {"margin": 0.03, "all methods": {"on_each_member's_sign": {"agree": 2, "disagree": 0}, "on_each_pair's_order": {"agree": 1, "disagree": 0}}, "RPBE against r²SCAN+rVV10": {"on_each_member's_sign": {"agree": 2, "disagree": 0}, "on_each_pair's_order": {"agree": 1, "disagree": 0}, "mean_difference": -0.025, "mean_absolute_difference_as_percent_of_the_mean_size": 3.8, "mean_absolute_difference_in_changes_between_members_as_percent_of_their_mean_size": 14.3}, "rev-vdW-DF2 against r²SCAN+rVV10": {"on_each_member's_sign": {"agree": 2, "disagree": 0}, "on_each_pair's_order": {"agree": 1, "disagree": 0}, "mean_difference": -0.035, "mean_absolute_difference_as_percent_of_the_mean_size": 5.3, "mean_absolute_difference_in_changes_between_members_as_percent_of_their_mean_size": 14.3}, "HSE06 against r²SCAN+rVV10": {"on_each_member's_sign": {"agree": 2, "disagree": 0}, "on_each_pair's_order": {"agree": 1, "disagree": 0}, "mean_difference": 0.025, "mean_absolute_difference_as_percent_of_the_mean_size": 3.8, "mean_absolute_difference_in_changes_between_members_as_percent_of_their_mean_size": 14.3}}}, {"quantity": "the energy to take off H₂O(g), in eV", "methods_and_checks": ["r²SCAN+rVV10. Each value is one local removal from the lowest structure that a search found, with ligands from within 5 Å. What stays behind was only relaxed, so a value is an upper bound, and can jump by several eV between members with the atom that was within reach and how well its hole heals. All the methods share those structures, so their agreement doesn't make such a jump a trend in etching. None has been checked against a measurement. RPBE, rev-vdW-DF2 and HSE06 are single points on the r²SCAN+rVV10 structures and lattice, and of those only rev-vdW-DF2 has dispersion. The cell keeps the untreated lattice, so a modified layer can be strained. Energies have no zero-point, thermal or spin–orbit terms, and none is a barrier."], "members": [{"member": "F", "note": "Bonds cut: 2 In–O and 1 O–H. It had 1 of its 2 ligands, and took 1 from other atoms.", "r²SCAN+rVV10": 1.49, "RPBE": 0.83, "rev-vdW-DF2": 1.24, "HSE06": 1.15}, {"member": "Cl", "note": "Bonds cut: 1 In–O. It had 2 of its 2 ligands already.", "r²SCAN+rVV10": 1.27, "RPBE": 0.59, "rev-vdW-DF2": 1.09, "HSE06": 0.98}], "agreement": {"margin": 0.03, "all methods": {"on_each_member's_sign": {"agree": 2, "disagree": 0}, "on_each_pair's_order": {"agree": 1, "disagree": 0}}, "RPBE against r²SCAN+rVV10": {"on_each_member's_sign": {"agree": 2, "disagree": 0}, "on_each_pair's_order": {"agree": 1, "disagree": 0}, "mean_difference": -0.67, "mean_absolute_difference_as_percent_of_the_mean_size": 48.6, "mean_absolute_difference_in_changes_between_members_as_percent_of_their_mean_size": 9.1}, "rev-vdW-DF2 against r²SCAN+rVV10": {"on_each_member's_sign": {"agree": 2, "disagree": 0}, "on_each_pair's_order": {"agree": 1, "disagree": 0}, "mean_difference": -0.215, "mean_absolute_difference_as_percent_of_the_mean_size": 15.6, "mean_absolute_difference_in_changes_between_members_as_percent_of_their_mean_size": 31.8}, "HSE06 against r²SCAN+rVV10": {"on_each_member's_sign": {"agree": 2, "disagree": 0}, "on_each_pair's_order": {"agree": 1, "disagree": 0}, "mean_difference": -0.315, "mean_absolute_difference_as_percent_of_the_mean_size": 22.8, "mean_absolute_difference_in_changes_between_members_as_percent_of_their_mean_size": 22.7}}}]}